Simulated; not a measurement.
{"formula": "Zr2Ta3W", "space_group": "R-3m", "property": "orbital make-up of the electronic states", "method": {"name": "r²SCAN, with Löwdin's projections of the states", "program": "our DFT code", "known_error": "In our tests on 61 crystals, our DFT code and VASP agreed within 0.05 eV on a centre and 1 point on a share nine times in ten, but another choice of orbitals often changes a share by 10 to 60% of itself, and typically moves a centre by 0.1 eV, or by 0.3 for an early metal's d and 0.7 for a metal's p."}, "notes": ["Our DFT code projects the states on free atoms' orbitals, made orthogonal by Löwdin's method, and our own script averages over energy, so counts and shares are approximate.", "A shell's centre is the mean energy of the middle 80% of its filled states, over all its element's atoms, and its marks are the means around their 10% and 90% points. Its count includes its share of the bonds, so a formally empty shell has one too.", "Energies are from the Fermi level, and states are counted down to −17 eV. A shell may have gaps between its marks, so its centre is a mean and needn't be a level. Weight in a distant band can pull a mark far out, and the centre too.", "Densities of states are of both spins, and are converged to about 5%, except beside narrow peaks and in dips. Those at the Fermi level are averaged over about 0.1 eV, so beside a steep edge they take in its tail.", "The rest of the states lies in shells that aren't named, such as most elements' outer s, or in no orbital, as between the atoms. Most metals' empty p shells aren't projected on, so their neighbours' counts and shares take in part of that weight.", "These states are calculated without spin–orbit coupling, which would split Ta 5d and W 5d."], "values": {"filled_shells": {"Zr 4d": {"electrons_per_atom": 3.0, "centre_eV": -1.13, "lower_mark_eV": -3.3, "upper_mark_eV": -0.2}, "Ta 5d": {"electrons_per_atom": 4.0, "centre_eV": -1.56, "lower_mark_eV": -3.4, "upper_mark_eV": -0.3}, "W 5d": {"electrons_per_atom": 5.1, "centre_eV": -1.68, "lower_mark_eV": -3.4, "upper_mark_eV": -0.4}}, "states_at_the_fermi_level_per_eV_per_atom": 1.48, "mean_states_per_eV_per_atom_in_ranges_from_the_fermi_level": {"−1.5 to 0 eV": 1.63, "−0.3 to 0 eV": 1.62, "0 to 0.3 eV": 1.08, "0 to 1.5 eV": 0.52}, "shares_at_the_fermi_level_percent": {"Ta 5d": 44, "Zr 4d": 33, "W 5d": 6, "the rest": 17}, "states_at_the_fermi_level_per_eV_per_atom_of_its_element": {"Zr 4d": 1.46, "Ta 5d": 1.31, "W 5d": 0.52}}, "structure": {"cell": {"a": 5.636, "c": 12.931}, "sites": [["Zr", "6c", 0, 0, 0.3743], ["Ta", "9d", 0.5, 0, 0.5], ["W", "3a", 0, 0, 0]], "relaxed_in": "r²SCAN", "starting_structure": "a guess, made by putting other elements into another crystal's structure, and relaxing or resizing it with learned potentials"}, "ground_state": {"method": "r²SCAN", "program": "our DFT code", "energy_above_hull_meV_per_atom": 46, "magnetic_order": "none"}, "notes_on_the_results": {"notes": ["Within 1.5 eV of the Fermi level the density of states, per eV and atom and averaged over about 0.1 eV, is highest (2.30) at −0.45 eV. It stays above half of that from −1.43 to +0.13 eV. Within 1.5 eV of the Fermi level it is lowest (0.30) at +0.45 eV."]}, "run_times": {"this_property": ["Our DFT code, r²SCAN single point with density of states (6 atoms, 8×8×8 k-mesh, 15×15×15 k-mesh for the density of states): 15 s on 16 vCPUs (AMD EPYC)."]}}